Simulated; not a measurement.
{"formula": "Bi3ZrNbO9", "space_group": "P2_1", "property": "elastic stiffness", "method": {"name": "r²SCAN, from the stresses under strains of about 1% with the atoms relaxed, at 0 K", "program": "dft", "known_error": "In our tests of r²SCAN on semiconductors and insulators without moments, the bulk modulus was typically 6% from the measured one (167 crystals), and the shear modulus 4%, mostly too high (57)."}, "notes": ["The constants are the independent ones, in Voigt's notation, with x along a and y in the plane of a and b.", "The first three moduli are a polycrystal's, as Hill's means of Reuss's and Voigt's bounds, and they give the sound speeds and the Debye temperature. The hydrostatic bulk modulus is a single crystal's, in the limit of zero pressure. The minimum conductivity is Cahill's estimate of what vibrations alone would carry in the same solid fully disordered, at high temperature, and isn't the crystal's.", "An elastically stable crystal can still have unstable vibrations.", "The values leave out spin–orbit coupling.", "The remaining notes are on the crystal's structure and ground state.", "With spin–orbit coupling a gap in r²SCAN is usually too narrow, so it needn't be nearer the real one than the gap without."], "structure": {"cell": {"a": 5.5, "b": 5.569, "c": 13.308, "beta": 101.78}, "sites": [["Bi", "2a", 0.0132, 0, 0.095], ["Bi", "2a", 0.2584, 0.0152, 0.4969], ["Bi", "2a", 0.4248, 0.9689, 0.9002], ["Zr", "2a", 0.3341, 0.5731, 0.6727], ["Nb", "2a", 0.161, 0.5743, 0.3253], ["O", "2a", 0.0227, 0.5733, 0.1883], ["O", "2a", 0.0187, 0.8117, 0.6253], ["O", "2a", 0.0905, 0.2978, 0.6253], ["O", "2a", 0.2269, 0.7754, 0.9984], ["O", "2a", 0.2618, 0.2717, 1.0003], ["O", "2a", 0.3358, 0.6021, 0.8212], ["O", "2a", 0.338, 0.618, 0.5023], ["O", "2a", 0.3464, 0.89, 0.332], ["O", "2a", 0.467, 0.4039, 0.3306]], "relaxed_in": "r²SCAN", "starting_structure": "a guess, made by putting other elements into another crystal's structure, and relaxing or resizing it with learned potentials"}, "values": {"bulk_modulus_GPa": 68.6, "shear_modulus_GPa": 52.5, "young_modulus_GPa": 126, "poisson_ratio": 0.19, "elastically_stable": true, "elastic_constants_GPa": {"C11": 155, "C12": 28.7, "C13": 47.1, "C22": 143, "C23": 33.4, "C33": 106, "C44": 47.5, "C55": 59.6, "C66": 62.5, "C15": -1.2, "C25": 0.0, "C35": -3.7, "C46": -1.8}, "density_g_per_cm3": 7.95, "hydrostatic_bulk_modulus_GPa": 67.9, "bulk_modulus_bounds_GPa": [67.9, 69.3], "shear_modulus_bounds_GPa": [51.4, 53.7], "universal_anisotropy_index": 0.24, "bulk_over_shear_modulus": 1.31, "young_moduli_along_x_y_z_GPa": [133, 132, 87.5], "linear_compressibilities_along_x_y_z_per_TPa": [3.65, 4.77, 6.3], "longitudinal_sound_speed_km_per_s": 4.18, "transverse_sound_speed_km_per_s": 2.57, "mean_sound_speed_km_per_s": 2.84, "debye_temperature_K": 348, "minimum_lattice_thermal_conductivity_W_per_m_K": 0.88}, "ground_state": {"method": "r²SCAN", "program": "dft", "energy_above_hull_meV_per_atom": 5, "magnetic_order": "none"}, "notes_on_the_results": {"notes": ["The remaining notes are on the crystal's structure and ground state.", "Without spin–orbit coupling, a wide gap in r²SCAN of an oxide of Bi is typically within about 10% of the measured edge of absorption."]}, "run_times": {"this_property": ["r²SCAN relaxation in a fixed cell for the elastic constants, 9 runs (28 atoms, 60 k-points): from 22 s (4 steps) to 2.4 min (8 steps) on 16 vCPUs, summing to 15 min."]}}